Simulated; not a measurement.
{"series": "Guests on As's site in Ga3AlAs4 (P-43m)", "what_changes": "the guest", "about": "These values are gathered from the members' own records, and the series may have further members that aren't given here. A pair of members is compared in the methods that have both. The methods disagree on it if two put it in opposite orders, each by more than any stated margin, and it's otherwise too close to tell if one is within that margin. Signs are counted likewise. A percentage is null where the mean size is within the margin. Agreement between methods doesn't show that they're right.", "quantities": [{"quantity": "the donor level, at which it stops being positive, in eV below the conduction-band bottom", "methods_and_checks": ["Each member is one guest atom in a supercell at one k-point, corrected for the cell's size, and usually by a larger cell in r²SCAN, which in narrow gaps has four. With VASP its structures were searched for in PBEsol and relaxed in r²SCAN, with rVV10 where that is named. The hybrids HSE06 and DD-RSH-CAM, in our DFT code, start mainly from those and from each other's, and r²SCAN's levels are set against HSE06's band edges, so the three aren't independent. Spin–orbit coupling is left out. Where an element has several sites, members may be on different ones. A value that isn't settled is left out, and the members' own records have further doubts. On 104 measured levels r²SCAN was 14% of the gap off on average, which passed our mark. It missed on 3d metals on a site and in Ge. On 105 measured levels HSE06 was 13% of the gap off on average, which passed our mark. It missed on 3d metals on a site, on interstitials and in Ge. On 98 measured levels DD-RSH-CAM was 16% of the gap off on average, which passed our mark. It missed on 3d metals on a site, on interstitials, in Ge, on single acceptors, on interstitial hydrogen and on 3d metals. The tests of the method as it's run here weren't blind: the calculation, and our rules for which values count, were refined after results on those cases had been seen, though nothing was fitted to them. In earlier blind tests against measurement, all three passed our mark on hydrogen and missed it on single donors, and r²SCAN passed it on 3d metals and missed it on single acceptors. A level in the gap is never negative, so the tally of signs says nothing here."], "members": [{"member": "H", "note": "It is (+2/0) in each method.", "r²SCAN": 1.05, "HSE06": 0.98, "DD-RSH-CAM": 1.26}, {"member": "B", "note": "None is counted, though there may be one, in each method."}, {"member": "C", "note": "None was found in each method."}, {"member": "N", "note": "None was found in each method."}, {"member": "O", "note": "It is (+1/−1) in each method.", "r²SCAN": 0.69, "HSE06": 0.65, "DD-RSH-CAM": 0.87}, {"member": "F", "note": "It is (+2/0) in each method.", "r²SCAN": 1.02, "HSE06": 0.94, "DD-RSH-CAM": 1.22}, {"member": "Si", "note": "None was found in each method."}, {"member": "P", "note": "None was found in each method."}, {"member": "S", "note": "A hydrogen-like model gives it in each method.", "r²SCAN": 0.01, "HSE06": 0.0, "DD-RSH-CAM": 0.0}, {"member": "Cl", "note": "It is (+2/0) in each method.", "r²SCAN": 0.53, "HSE06": 0.49, "DD-RSH-CAM": 0.73}, {"member": "Ge", "note": "None was found in each method."}, {"member": "Se", "note": "A hydrogen-like model gives it in each method.", "r²SCAN": 0.01, "HSE06": 0.0, "DD-RSH-CAM": 0.0}, {"member": "Br", "note": "It is (+2/0) in each method.", "r²SCAN": 0.28, "HSE06": 0.22, "DD-RSH-CAM": 0.41}, {"member": "Sn", "r²SCAN": 1.57, "HSE06": 1.59, "DD-RSH-CAM": 1.73}, {"member": "Sb", "note": "None was found in each method."}, {"member": "Te", "note": "A hydrogen-like model gives it in each method.", "r²SCAN": 0.01, "HSE06": 0.0, "DD-RSH-CAM": 0.0}, {"member": "I", "note": "It is (+2/0) in each method.", "r²SCAN": 0.29, "HSE06": 0.23, "DD-RSH-CAM": 0.42}, {"member": "Bi", "note": "None was found in each method."}], "agreement": {"margin": 0.05, "all methods": {"on_each_member's_sign": {"agree": 7, "disagree": 0, "too_close_to_tell": 3}, "on_each_pair's_order": {"agree": 40, "disagree": 0, "too_close_to_tell": 5}}, "HSE06 against r²SCAN": {"on_each_member's_sign": {"agree": 7, "disagree": 0, "too_close_to_tell": 3}, "on_each_pair's_order": {"agree": 40, "disagree": 0, "too_close_to_tell": 5}, "mean_difference": -0.036, "mean_absolute_difference_as_percent_of_the_mean_size": 7.3, "mean_absolute_difference_in_changes_between_members_as_percent_of_their_mean_size": 6.2}, "DD-RSH-CAM against r²SCAN": {"on_each_member's_sign": {"agree": 7, "disagree": 0, "too_close_to_tell": 3}, "on_each_pair's_order": {"agree": 40, "disagree": 0, "too_close_to_tell": 5}, "mean_difference": 0.118, "mean_absolute_difference_as_percent_of_the_mean_size": 22.7, "mean_absolute_difference_in_changes_between_members_as_percent_of_their_mean_size": 16.8}}}, {"quantity": "the acceptor level, at which it turns negative, in eV above the valence-band top", "methods_and_checks": ["Each member is one guest atom in a supercell at one k-point, corrected for the cell's size, and usually by a larger cell in r²SCAN, which in narrow gaps has four. With VASP its structures were searched for in PBEsol and relaxed in r²SCAN, with rVV10 where that is named. The hybrids HSE06 and DD-RSH-CAM, in our DFT code, start mainly from those and from each other's, and r²SCAN's levels are set against HSE06's band edges, so the three aren't independent. Spin–orbit coupling is left out. Where an element has several sites, members may be on different ones. A value that isn't settled is left out, and the members' own records have further doubts. On 104 measured levels r²SCAN was 14% of the gap off on average, which passed our mark. It missed on 3d metals on a site and in Ge. On 105 measured levels HSE06 was 13% of the gap off on average, which passed our mark. It missed on 3d metals on a site, on interstitials and in Ge. On 98 measured levels DD-RSH-CAM was 16% of the gap off on average, which passed our mark. It missed on 3d metals on a site, on interstitials, in Ge, on single acceptors, on interstitial hydrogen and on 3d metals. The tests of the method as it's run here weren't blind: the calculation, and our rules for which values count, were refined after results on those cases had been seen, though nothing was fitted to them. In earlier blind tests against measurement, all three passed our mark on hydrogen and missed it on single donors, and r²SCAN passed it on 3d metals and missed it on single acceptors. A level in the gap is never negative, so the tally of signs says nothing here."], "members": [{"member": "H", "note": "It is (0/−2) in each method.", "r²SCAN": 1.15, "HSE06": 1.2, "DD-RSH-CAM": 1.29}, {"member": "C", "note": "A hydrogen-like model gives it in each method.", "r²SCAN": 0.04, "HSE06": 0.04, "DD-RSH-CAM": 0.04}, {"member": "N", "note": "None was found in each method."}, {"member": "O", "note": "It is (+1/−1) in each method.", "r²SCAN": 0.98, "HSE06": 1.02, "DD-RSH-CAM": 1.03}, {"member": "F", "note": "It is (0/−2) in each method.", "r²SCAN": 1.4, "HSE06": 1.45, "DD-RSH-CAM": 1.49}, {"member": "Si", "note": "It is probably shallower than is given in r²SCAN. A spread carrier makes it less sure in HSE06 and DD-RSH-CAM.", "r²SCAN": 0.11, "HSE06": 0.24, "DD-RSH-CAM": 0.3}, {"member": "P", "note": "None was found in each method."}, {"member": "S", "note": "None was found in each method."}, {"member": "Cl", "note": "None was found in each method."}, {"member": "Ge", "note": "It is probably shallower than is given in r²SCAN. A spread carrier makes it less sure in HSE06 and DD-RSH-CAM.", "r²SCAN": 0.14, "HSE06": 0.28, "DD-RSH-CAM": 0.35}, {"member": "Se", "note": "None was found in each method."}, {"member": "Br", "note": "None is counted, though there may be one, in each method."}, {"member": "Sn", "r²SCAN": 0.43, "HSE06": 0.4, "DD-RSH-CAM": 0.47}, {"member": "Sb", "note": "None was found in each method."}, {"member": "Te", "note": "None was found in each method."}, {"member": "I", "note": "None is counted, though there may be one, in each method."}, {"member": "Bi", "note": "None was found in each method."}], "agreement": {"margin": 0.05, "all methods": {"on_each_member's_sign": {"agree": 6, "disagree": 0, "too_close_to_tell": 1}, "on_each_pair's_order": {"agree": 20, "disagree": 0, "too_close_to_tell": 1}}, "HSE06 against r²SCAN": {"on_each_member's_sign": {"agree": 6, "disagree": 0, "too_close_to_tell": 1}, "on_each_pair's_order": {"agree": 20, "disagree": 0, "too_close_to_tell": 1}, "mean_difference": 0.0543, "mean_absolute_difference_as_percent_of_the_mean_size": 10.4, "mean_absolute_difference_in_changes_between_members_as_percent_of_their_mean_size": 11.1}, "DD-RSH-CAM against r²SCAN": {"on_each_member's_sign": {"agree": 6, "disagree": 0, "too_close_to_tell": 1}, "on_each_pair's_order": {"agree": 20, "disagree": 0, "too_close_to_tell": 1}, "mean_difference": 0.103, "mean_absolute_difference_as_percent_of_the_mean_size": 16.9, "mean_absolute_difference_in_changes_between_members_as_percent_of_their_mean_size": 14.6}}}, {"quantity": "formation energy from the elements at 0 K, with the Fermi level in mid-gap, in eV", "methods_and_checks": ["The guest comes from its element at 0 K, and any atom that it replaces returns to its own, so no compound limits their chemical potentials. The Fermi level is in the middle of HSE06's gap, and each method has its own lowest charge there. The elements have r²SCAN's structures and magnetic orders in each method, but for weak moments and moves worth under 0.05 eV, and any change that r²SCAN found in a larger supercell is added in each. Unless it's noted otherwise, the r²SCAN and rev-vdW-DF2 values are VASP's, shifted by our DFT code's difference from it on single points in r²SCAN. The HSE06 value comes from the same code and supercells as its levels, with no dispersion forces. The rev-vdW-DF2 value comes from single points in VASP on r²SCAN's structures and spins, at each charge within 0.5 eV of the lowest in r²SCAN. HSE06's and rev-vdW-DF2's formation energies haven't been checked against measurements."], "members": [{"member": "H", "r²SCAN": 3.41, "HSE06": 3.39, "rev-vdW-DF2": 2.78}, {"member": "B", "r²SCAN": 2.48, "HSE06": 2.63, "rev-vdW-DF2": 2.02}, {"member": "C", "r²SCAN": 2.24, "HSE06": 2.34, "rev-vdW-DF2": 1.8}, {"member": "N", "r²SCAN": 1.03, "HSE06": 1.18, "rev-vdW-DF2": 0.51}, {"member": "O", "r²SCAN": -0.79, "HSE06": -0.67, "rev-vdW-DF2": -1.2}, {"member": "F", "r²SCAN": -1.24, "HSE06": -1.11, "rev-vdW-DF2": -1.63}, {"member": "Si", "r²SCAN": 1.34, "HSE06": 1.41, "rev-vdW-DF2": 1.13}, {"member": "P", "r²SCAN": -0.12, "HSE06": -0.13, "rev-vdW-DF2": -0.17}, {"member": "S", "r²SCAN": -0.22, "HSE06": -0.24, "rev-vdW-DF2": -0.34}, {"member": "Cl", "r²SCAN": 0.85, "HSE06": 0.93, "rev-vdW-DF2": 0.68}, {"member": "Ge", "r²SCAN": 1.18, "HSE06": 1.26, "rev-vdW-DF2": 1.02}, {"member": "Se", "r²SCAN": -0.14, "HSE06": -0.19, "rev-vdW-DF2": -0.12}, {"member": "Br", "r²SCAN": 1.31, "HSE06": 1.25, "rev-vdW-DF2": 1.25}, {"member": "Sn", "r²SCAN": 1.9, "HSE06": 1.97, "rev-vdW-DF2": 1.73}, {"member": "Sb", "r²SCAN": 0.75, "HSE06": 0.74, "rev-vdW-DF2": 0.83}, {"member": "Te", "r²SCAN": 0.52, "HSE06": 0.43, "rev-vdW-DF2": 0.6}, {"member": "I", "r²SCAN": 1.93, "HSE06": 1.82, "rev-vdW-DF2": 1.84}, {"member": "Bi", "r²SCAN": 1.44, "HSE06": 1.41, "rev-vdW-DF2": 1.45}], "agreement": {"margin": 0.1, "all methods": {"on_each_member's_sign": {"agree": 18, "disagree": 0}, "on_each_pair's_order": {"agree": 137, "disagree": 5, "too_close_to_tell": 11}}, "HSE06 against r²SCAN": {"on_each_member's_sign": {"agree": 18, "disagree": 0}, "on_each_pair's_order": {"agree": 143, "disagree": 0, "too_close_to_tell": 10}, "mean_difference": 0.0306, "mean_absolute_difference_as_percent_of_the_mean_size": 5.9, "mean_absolute_difference_in_changes_between_members_as_percent_of_their_mean_size": 7.1}, "rev-vdW-DF2 against r²SCAN": {"on_each_member's_sign": {"agree": 18, "disagree": 0}, "on_each_pair's_order": {"agree": 140, "disagree": 2, "too_close_to_tell": 11}, "mean_difference": -0.205, "mean_absolute_difference_as_percent_of_the_mean_size": 17.8, "mean_absolute_difference_in_changes_between_members_as_percent_of_their_mean_size": 18.2}}}, {"quantity": "its charge with the Fermi level in mid-gap", "methods_and_checks": ["Each member is one guest atom in a supercell at one k-point, corrected for the cell's size, and usually by a larger cell in r²SCAN, which in narrow gaps has four. With VASP its structures were searched for in PBEsol and relaxed in r²SCAN, with rVV10 where that is named. The hybrids HSE06 and DD-RSH-CAM, in our DFT code, start mainly from those and from each other's, and r²SCAN's levels are set against HSE06's band edges, so the three aren't independent. Spin–orbit coupling is left out. Where an element has several sites, members may be on different ones. A value that isn't settled is left out, and the members' own records have further doubts. On 104 measured levels r²SCAN was 14% of the gap off on average, which passed our mark. It missed on 3d metals on a site and in Ge. On 105 measured levels HSE06 was 13% of the gap off on average, which passed our mark. It missed on 3d metals on a site, on interstitials and in Ge. On 98 measured levels DD-RSH-CAM was 16% of the gap off on average, which passed our mark. It missed on 3d metals on a site, on interstitials, in Ge, on single acceptors, on interstitial hydrogen and on 3d metals. The tests of the method as it's run here weren't blind: the calculation, and our rules for which values count, were refined after results on those cases had been seen, though nothing was fitted to them. In earlier blind tests against measurement, all three passed our mark on hydrogen and missed it on single donors, and r²SCAN passed it on 3d metals and missed it on single acceptors. In the tallies, a charge of 0 or two equal charges count as too close to tell."], "members": [{"member": "H", "r²SCAN": 0.0, "HSE06": 0.0, "DD-RSH-CAM": 0.0}, {"member": "B", "r²SCAN": -2.0, "HSE06": -2.0, "DD-RSH-CAM": -2.0}, {"member": "C", "r²SCAN": -1.0, "HSE06": -1.0, "DD-RSH-CAM": -1.0}, {"member": "N", "r²SCAN": 0.0, "HSE06": 0.0, "DD-RSH-CAM": 0.0}, {"member": "O", "r²SCAN": 1.0, "HSE06": 1.0, "DD-RSH-CAM": 1.0}, {"member": "F", "r²SCAN": 0.0, "HSE06": 0.0, "DD-RSH-CAM": 0.0}, {"member": "Si", "r²SCAN": -1.0, "HSE06": -1.0, "DD-RSH-CAM": -1.0}, {"member": "P", "r²SCAN": 0.0, "HSE06": 0.0, "DD-RSH-CAM": 0.0}, {"member": "S", "r²SCAN": 1.0, "HSE06": 1.0, "DD-RSH-CAM": 1.0}, {"member": "Cl", "r²SCAN": 2.0, "HSE06": 2.0, "DD-RSH-CAM": 2.0}, {"member": "Ge", "r²SCAN": -1.0, "HSE06": -1.0, "DD-RSH-CAM": -1.0}, {"member": "Se", "r²SCAN": 1.0, "HSE06": 1.0, "DD-RSH-CAM": 1.0}, {"member": "Br", "r²SCAN": 2.0, "HSE06": 2.0, "DD-RSH-CAM": 2.0}, {"member": "Sn", "r²SCAN": -1.0, "HSE06": -1.0, "DD-RSH-CAM": -1.0}, {"member": "Sb", "r²SCAN": 0.0, "HSE06": 0.0, "DD-RSH-CAM": 0.0}, {"member": "Te", "r²SCAN": 1.0, "HSE06": 1.0, "DD-RSH-CAM": 1.0}, {"member": "I", "r²SCAN": 2.0, "HSE06": 2.0, "DD-RSH-CAM": 2.0}, {"member": "Bi", "r²SCAN": 0.0, "HSE06": 0.0, "DD-RSH-CAM": 0.0}], "agreement": {"all methods": {"on_each_member's_sign": {"agree": 12, "disagree": 0, "too_close_to_tell": 6}, "on_each_pair's_order": {"agree": 123, "disagree": 0, "too_close_to_tell": 30}}, "HSE06 against r²SCAN": {"on_each_member's_sign": {"agree": 12, "disagree": 0, "too_close_to_tell": 6}, "on_each_pair's_order": {"agree": 123, "disagree": 0, "too_close_to_tell": 30}, "mean_difference": 0.0, "mean_absolute_difference_as_percent_of_the_mean_size": 0.0, "mean_absolute_difference_in_changes_between_members_as_percent_of_their_mean_size": 0.0}, "DD-RSH-CAM against r²SCAN": {"on_each_member's_sign": {"agree": 12, "disagree": 0, "too_close_to_tell": 6}, "on_each_pair's_order": {"agree": 123, "disagree": 0, "too_close_to_tell": 30}, "mean_difference": 0.0, "mean_absolute_difference_as_percent_of_the_mean_size": 0.0, "mean_absolute_difference_in_changes_between_members_as_percent_of_their_mean_size": 0.0}}}, {"quantity": "the distance from the guest to its nearest atom at that charge, in Å", "methods_and_checks": ["It is VASP's, in the first supercell, after a search in PBEsol, and wasn't checked against measurement. Each functional relaxes from the last one's structure, and stops once it's predicted to gain under 8 meV more (16 in r²SCAN, after its first step), so distances may be a few hundredths of an Å off its own minimum, or still the last one's."], "members": [{"member": "H", "r²SCAN": 1.84}, {"member": "B", "r²SCAN": 2.08}, {"member": "C", "r²SCAN": 2.01}, {"member": "N", "r²SCAN": 1.95}, {"member": "O", "r²SCAN": 1.85}, {"member": "F", "r²SCAN": 1.79}, {"member": "Si", "r²SCAN": 2.38}, {"member": "P", "r²SCAN": 2.38}, {"member": "S", "r²SCAN": 2.4}, {"member": "Cl", "r²SCAN": 2.38}, {"member": "Ge", "r²SCAN": 2.4}, {"member": "Se", "r²SCAN": 2.51}, {"member": "Br", "r²SCAN": 2.59}, {"member": "Sn", "r²SCAN": 2.53}, {"member": "Sb", "r²SCAN": 2.59}, {"member": "Te", "r²SCAN": 2.66}, {"member": "I", "r²SCAN": 2.78}, {"member": "Bi", "r²SCAN": 2.64}]}]}